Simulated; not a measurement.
{"formula": "Y5GaS9", "space_group": "P-1", "property": "Bader charges", "method": {"name": "r²SCAN+rVV10, with Bader's analysis of the density", "program": "our DFT code", "known_error": "In our tests on over 100 crystals, our DFT code's and VASP's mean charges of an element differed by 0.01 e in the median, and by about 0.3 e at most, in perchlorates, where our DFT code's match a calculation with all the electrons."}, "notes": ["Sites are numbered by element in the order of the structure's list, and are given only where an element's atoms differ by 0.05 e or more.", "A Bader charge is not an oxidation state: in a salt it's usually smaller, and in an alloy it also counts how the atoms share the space.", "Our own script averages the atoms' charges, and gives any maximum of the density on a bond between two like atoms of a non-metal or metalloid to those atoms.", "The remaining notes are on the crystal's structure and ground state.", "The gap in r²SCAN+rVV10 is typically 20 to 30% too narrow, by our tests."], "structure": {"cell": {"a": 7.938, "b": 10.174, "c": 10.308, "alpha": 106.14, "beta": 100.08, "gamma": 101.85}, "sites": [["Y", "2i", 0.0372, 0.1953, 0.4577], ["Y", "2i", 0.1359, 0.8557, 0.2214], ["Y", "2i", 0.2486, 0.4883, 0.0144], ["Y", "2i", 0.3118, 0.8191, 0.8756], ["Y", "2i", 0.3624, 0.1571, 0.7641], ["Ga", "2i", 0.379, 0.5963, 0.474], ["S", "2i", 0.0509, 0.6675, 0.9567], ["S", "2i", 0.0888, 0.9793, 0.813], ["S", "2i", 0.1406, 0.3228, 0.7382], ["S", "2i", 0.1927, 0.659, 0.606], ["S", "2i", 0.2279, 0.0036, 0.4929], ["S", "2i", 0.3323, 0.3528, 0.3995], ["S", "2i", 0.3484, 0.6772, 0.2839], ["S", "2i", 0.4171, 0.9919, 0.1534], ["S", "2i", 0.4812, 0.334, 0.0371]], "relaxed_in": "r²SCAN+rVV10", "starting_structure": "a guess, made by putting other elements into another crystal's structure, and relaxing or resizing it with learned potentials"}, "values": {"mean_charges_e": {"Y": 2.04, "Ga": 1.36, "S": -1.28}, "charges_of_unlike_sites_e": {"S1": -1.35, "S2": -1.35, "S3": -1.35, "S4": -1.17, "S5": -1.36, "S6": -1.03, "S7": -1.24, "S8": -1.36, "S9": -1.35}, "mean_basin_volumes_Å3": {"Y": 14.4, "Ga": 13.1, "S": 32.6}}, "ground_state": {"method": "r²SCAN+rVV10", "program": "our DFT code", "energy_above_hull_meV_per_atom": 30, "magnetic_order": "none"}, "run_times": {"this_property": ["Our DFT code, r²SCAN+rVV10 single point with Bader charges (30 atoms, 60 k-points): 36 s on 16 vCPUs (AMD EPYC)."]}}